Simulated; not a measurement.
{"reaction": "Ru(cod)(CO)3 + NH2 → Ru(cyclo[CH2CH2CHCHCH2CHCHCH])(CO)3 + NH3", "what": "Abstraction in the gas: NH2 takes H from C.", "abbreviations": {"cod": "1,5-cyclooctadiene, C8H12"}, "about": "One reaction of two uncharged molecules in the gas. The first is a precursor for atomic layer or chemical vapour deposition, a fragment of one or the product of its earlier exchanges, and the other a co-reactant, etchant, by-product or radical that it may meet. Such reactions run where doses overlap, and are only analogues of those on a surface. The reaction was listed by rule, so the same pair may react faster in another way, and its molecules may never have been made. Each is taken as a monomer, though some, such as BH3 and many of Al's, dimerise. Formulas show which atoms are joined, and no multiple bonds.", "method": {"program": "PySCF 2.15.1, in Gaussian basis sets with density fitting. Elements beyond Kr have scalar-relativistic core potentials, and lighter ones no relativity.", "search": "The learned potential OrbMol-v2 searched each molecule's shapes, conformers and spins. It sought the path from random guesses with the bonds half made, and by drawing the free molecules together, and followed each saddle down on both sides. Isomers of one complex are taken to interconvert freely.", "structures": "The lowest few forms of each molecule and the lowest path's saddles were relaxed in ωB97X-D3(BJ), in def2-TZVP with def2-SVP on C and H. So were that path's intermediates, and the reactants' complex and the deepest one where the potential binds them by over 34 kJ/mol, in one whole spin. That functional also gave the harmonic vibrations (by finite differences), the dipoles, the Mayer bond orders and the Hirshfeld charges, whose free atoms are spherical, spin-restricted Hartree–Fock ones.", "energies": "Single points on those structures in def2-TZVPD, with no counterpoise correction. ωB97M-V is the main method, and each molecule has the spin that is lowest in it. Open shells are unrestricted, and so is a singlet saddle, pair's complex or molecule with a partly filled d shell, where ωB97X-D3(BJ) finds that lower. Those states were tested for stability only in that functional, from which the others start. The d⁰ molecules of Cr, Ru and Os were tested too, unless a doubt says otherwise, but are taken as open shells only where all four functionals prefer that by 8 kJ/mol or more, since exact exchange favours it. Other singlet molecules are restricted and untested. r²SCAN has no exact exchange, and usually puts barriers too low. Spin–orbit coupling is left out, but for the levels of free O, OH and halogen atoms, which are from separate first-order PBE0 runs in our DFT code.", "thermal_terms": "Ideal gases at 1 bar, of rigid rotors with unscaled harmonic vibrations, each in one conformer. The entropy of modes under about 100 cm⁻¹ is damped by Grimme's formula. All the methods share these terms.", "rates": "Transition-state theory from the free reactants over each saddle, with Eckart's tunnelling. That is in series with their meeting, as hard spheres 5 Å across, and with the products' parting, by detailed balance with such a meeting (or for a single product, with its falling apart at kT/h). They're forward rates, in the limit of high pressure, with any complex in a steady state. An error of 10 kJ/mol changes one eightfold at 300 °C. The shared entropies' error can be tenfold too, and isn't in the spread."}, "known_errors": ["Against measurements on small molecules, ωB97M-V missed three of our five marks. Its reaction enthalpies are off by 7 kJ/mol on average (8%) in 27 cases with no transition metal, which passed, and by 20 (24%) in 14 with one, which missed. Its 16 rates of abstraction are off threefold on average, which passed. Its 12 other rates are off twentyfold, and their changes between like cases by 106%, which missed. The worst are its only two of transition metals: Ti(NMe2)4 with NH3 is ten million times too slow, for no known reason, and Fe(CO)4 with H2, which changes spin, 20,000 times too fast. Its 20 activation energies are off by 7 kJ/mol (42%), which missed. In that order CCSD(T), which lacks that Ti case, is off by 6%, 16%, elevenfold, eightfold and 21%. Four more cases have no calculated rate. Nearly all the rates are of silanes and germanes, and none is of Mo, W, Ru, Rh or Ir, nor of an exchange between centres, a silylation, an addition to an oxo or a transfer of O.", "DFT refines only the potential's lowest saddle for a stage, unless that fails. "], "molecules": {"Ru(cod)(CO)3": {"spin": "singlet", "reacting_bonds": ["C–H 1.10 Å, order 0.94"], "charges_e": ["Ru +0.27", "C -0.07"], "dipole_D": 3.05, "symmetry_number": 1}, "NH2": {"spin": "doublet", "dipole_D": 1.95, "symmetry_number": 2}, "Ru(cyclo[CH2CH2CHCHCH2CHCHCH])(CO)3": {"spin": "doublet", "charges_e": ["Ru +0.29"], "dipole_D": 2.58, "symmetry_number": 1}, "NH3": {"spin": "singlet", "reacting_bonds": ["N–H 1.01 Å, order 1.00"], "charges_e": ["N -0.33"], "dipole_D": 1.7, "symmetry_number": 3}}, "reaction_enthalpy_at_298_K_kJ_mol": {"ωB97M-V": -94.3, "PW6B95-D3(BJ)": -101.6, "PBE0-D3(BJ)": -91.9, "r²SCAN-D4": -93.5, "range": "9.7 kJ/mol, 10% of their mean size", "signs": "agree"}, "of_which_zero_point_kJ_mol": 3.6, "reaction_entropy_at_298_K_J_mol_K": 6.8, "ωB97M-V_reaction_free_energy_at_1_bar_kJ_mol": {"100 °C": -96.8, "200 °C": -97.4, "300 °C": -98.0, "400 °C": -98.6}, "run_times": ["search over shapes, conformers and spins, with the learned potential OrbMol-v2, 2 runs (26 to 27 atoms): 126 to 179 s each on 16 vCPUs (AMD EPYC).", "ωB97X-D3(BJ) relaxations and vibrations, and single points in four functionals, in PySCF, 2 runs (26 to 27 atoms): 4,541 to 7,432 s each on 16 vCPUs (AMD EPYC).", "search over shapes, conformers and spins, with the learned potential OrbMol-v2, 2 runs (3 to 4 atoms): 9 to 12 s each on 4 vCPUs (AMD EPYC).", "ωB97X-D3(BJ) relaxations and vibrations, and single points in four functionals, in PySCF, 2 runs (3 to 4 atoms): 12 to 16 s each on 4 vCPUs (AMD EPYC).", "search for a reaction's path, with the learned potential OrbMol-v2, 2 runs (30 atoms): 1,447 to 1,493 s each on 16 vCPUs (AMD EPYC).", "ωB97X-D3(BJ) saddle search and vibrations, and single points in four functionals, in PySCF (30 atoms): 15,373 s on 16 vCPUs (AMD EPYC).", "ωB97X-D3(BJ) relaxation of a complex, its vibrations, and single points in four functionals, in PySCF, 2 runs (30 atoms): 9,192 to 10,177 s each on 16 vCPUs (AMD EPYC)."]}